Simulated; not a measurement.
{"property": "how strain changes a point defect's energies", "host": "α-quartz", "formula": "SiO2", "defect": "Hf on a site of Si paired with N on a site of O", "symbol": "Hf_Si–N_O", "method": "Plane-wave PAW DFT, in a supercell of 144 sites with one k-point away from Γ, Gaussian smearing of 0.01 eV and no symmetry, at 0 K and without vibrations, dispersion or spin–orbit coupling. Each charge starts from its own lowest site, structure and spin, which a search of many sites, rebonded shapes and random moves had found in r²SCAN and HSE06, without strain and with an older build. HSE06 relaxed the atoms to 0.005 eV/Å without strain, and to 0.01 at each strain of the series. DD-r²SCAN and r²SCAN each moved the atoms again, without strain. Each method has its own lattice and elastic constants, and its cutoff's middle is 510 eV in HSE06, 570 eV in DD-r²SCAN and 570 eV in r²SCAN. DD-r²SCAN is a dielectric-dependent global hybrid on r²SCAN, whose 41.7% of exact exchange is the inverse of r²SCAN's optical permittivity. G₀W₀ gives only the slope of the host's gap, on r²SCAN's orbitals and lattice and among 4×4×2 k-points, and warned that its gap or screening isn't converged. Each relaxed cell was searched for lower electronic states, with an open shell's net spin held. A strained one starts from the unstrained structure and magnetic order, so another form may come lower under strain. Dipoles come from the stress less the perfect supercell's, averaged over the defect's own symmetry. Charged formation energies have Kumagai and Oba's correction, with r²SCAN's static permittivity and its slope in the strain. Their dipoles take the band edge's own slope, in place of the program's estimated offset.", "known_error": "Against measurements, and as a share of their mean size, HSE06 missed the volumes of 12 dopants in Si, Ge, GaAs and diamond by 20% on average, the pressure shifts of 16 levels in Si, Ge, GaAs and InP by 19%, and the traceless dipoles of 6 defects in Si and diamond by 26%, with every clear sign right. Most of those levels' shifts are largely the band's own. No other host was checked, and so no oxide or nitride.", "definitions": "Strain and stress are positive in tension. The conventional cell's a lies along x and its b in the plane of x and y, and tensors are listed as xx, yy, zz, yz, xz and xy. The elastic dipole is minus the formation energy's slope in the strain, with the atoms' chemical potentials fixed. The relaxation volume is that energy's slope in the pressure, where 1 Å³ is 6.24 meV/GPa. It's the crystal's change of volume at a fixed number of sites. An atom's listed neighbours are only its nearest, and may leave out bonds that are over about a tenth longer. A charged defect's values depend on where its electrons go, and have the Fermi level tied to the valence band's top unless they name the conduction band. Where a strain splits either edge, dipoles and slopes take its mean, while the series takes the highest valence state and the lowest conduction one. Under biaxial strain the crystal is a film on the named plane with a free face, and under uniaxial stress a bar along the named direction with free sides, both by linear elasticity. Slopes are for the printed orientation under each equivalent plane or direction. The series takes at each sign the one that lowers the energy most, as if the defect could turn. Each charge is oriented and turned by itself, so the difference of two charges' printed slopes needn't be a level's. The values hold only for the printed form and its copies under the host's symmetry. Any form on an unlike site or along an unlike bond wasn't strained, though it can lie close in energy and have slopes of the other sign.", "notes": ["In this host relaxation volumes, and the slopes that follow from them, can depend on the supercell's size. In r²SCAN a larger supercell changed 5 of 14 tested states' relaxation volumes in this host by 12 to 26%.", "A charged state's volume from the pressure series' energies is rough in this host. A level that involves a strongly relaxed state can depend on the cell. ", "At the charge 0: In the search this pair lay above its separated parts at every Fermi level, so it isn't bound, and would last only while they can't move.", "By the search it can also take the charge -1, +3 and +4, at which it wasn't strained.", "All the methods share a supercell and k-point that needn't have the host's symmetry. Where an unpaired electron has nearly equal orbitals to choose from, that can pick one or turn the dipole.", "In HSE06 even the far atoms around the charge +2 moved by a mean 0.13 Å, so its dipole probably depends on the supercell.", "In HSE06 the relaxation volume of the charge +2 is -8.4 Å³ by the energies at the two pressures, against -6.8 by the stress, so it's unsure or changes quickly with the volume."], "host_crystal": {"space_group": "P3_221", "a_b_c_Å": {"HSE06": [4.982, 4.982, 5.467], "DD-r²SCAN": [4.904, 4.904, 5.392], "r²SCAN": [4.919, 4.919, 5.416]}, "volume_per_atom_Å3": {"HSE06": 13.06, "DD-r²SCAN": 12.48, "r²SCAN": 12.61}, "bulk_modulus_GPa": {"HSE06": 32, "DD-r²SCAN": 36, "r²SCAN": 38}, "elastic_constants_in_HSE06_GPa": {"C11": 87, "C12": -3, "C13": 7, "C14": 20, "C24": -20, "C33": 94, "C44": 55, "C56": 20, "C66": 45}, "band_gap_eV": {"HSE06": 7.7, "DD-r²SCAN": 10.63, "r²SCAN": 6.61}, "gap_under_pressure_meV_per_GPa": {"HSE06": 105.0, "DD-r²SCAN": 129.0, "r²SCAN": 93.1, "G₀W₀": 77.2}, "dipole_to_add_per_unit_charge_for_the_conduction_band_in_HSE06_eV": [3.5, 3.5, 3.0, 0.0, 0.0, 0.0]}, "states": [{"charge": 2, "net_spin_μB": 1, "structure_in_HSE06": {"point_group_within_0.04_Å": "1", "in_words": "One Hf lies between the sites, with 2 O at 1.88 to 1.91 Å, 1 N at 2.16 Å, 2 O at 2.24 to 2.34 Å and 1 O at 2.59 Å. One N has 1 O at 1.31 Å and 1 Si at 1.81 Å, and lies 0.65 Å from a site of O, which in the perfect crystal has 2 neighbours at a mean 1.61 Å. One O lies between the sites, with 1 Si at 1.63 Å and 1 Hf at 1.91 Å. A site of O, which in the perfect crystal has 2 neighbours at a mean 1.61 Å, is empty, with 1 Si at 1.83 Å from its middle. A site of Si, which in the perfect crystal has 4 neighbours at a mean 1.61 Å, is empty, with 1 N at 1.50 Å and 1 O at 1.96 Å from its middle. A site of O, which in the perfect crystal has 2 neighbours at a mean 1.61 Å, is empty, with 1 Si at 1.77 Å from its middle. In all, the count of empty sites is 3, and that of guests and atoms off their own sites 4. The host's other largest moves are O by 0.63 Å, O by 0.54 Å, O by 0.46 Å and O by 0.45 Å. The largest moments, in μB, are 0.53 on N and 0.30 on O.", "nearest_atoms_Å": ["Hf 1.28 0.99 -0.56", "N -0.78 1.17 0.05", "O 0.80 -0.73 -1.24", "O -1.10 0.26 0.94", "Si 1.47 -2.14 -1.70", "Si -2.49 0.16 2.00", "Si -1.57 2.11 -1.27", "O 1.95 0.41 1.10", "O 2.91 0.86 -2.09", "O 2.74 2.81 -0.63", "O -3.62 0.71 1.03", "O -0.13 2.62 -1.99", "O 2.51 -1.66 -2.86", "O -0.98 4.19 -4.08"]}, "Bader_charges_and_volumes_in_HSE06": "Hf +2.71 e and 11.4 Å³; N -0.72 e and 13.2 Å³; O -1.44 e and 16.8 Å³; the perfect host's O -1.68 e and 18.2 Å³; the perfect host's Si +3.35 e and 2.7 Å³", "elastic_dipole_eV": {"HSE06": [13.1, -10.8, -7.6, 12.2, 4.8, -4.8], "DD-r²SCAN": [14.5, -10.5, -6.6, 12.2, 4.1, -4.6], "r²SCAN": [14.1, -8.7, -5.0, 11.2, 3.5, -4.3]}, "relaxation_volume_Å3": {"HSE06": -6.8, "DD-r²SCAN": -2.0, "r²SCAN": 2.4}, "relaxation_volume_with_the_Fermi_level_at_the_conduction_band_Å3": {"HSE06": 26.8, "DD-r²SCAN": 39.3, "r²SCAN": 32.3}, "slopes_of_the_formation_energy": {"meV_per_%_of_biaxial_strain": {"(0 0 1)": {"HSE06": -34, "DD-r²SCAN": -50, "r²SCAN": -65}}, "meV_per_%_of_strain_under_uniaxial_stress": {"[1 0 0]": {"HSE06": -95, "DD-r²SCAN": -114, "r²SCAN": -121}, "[1 1 0]": {"HSE06": 82, "DD-r²SCAN": 86, "r²SCAN": 74}, "[0 1 0]": {"HSE06": -35, "DD-r²SCAN": -36, "r²SCAN": -35}}}}, {"charge": 1, "net_spin_μB": 2, "structure_in_HSE06": {"point_group_within_0.04_Å": "1", "in_words": "One N has 1 Si at 1.81 Å and 1 Hf at 2.35 Å, and lies 0.38 Å from a site of O, which in the perfect crystal has 2 neighbours at a mean 1.61 Å. One Hf lies between the sites, with 3 O at 1.89 to 1.91 Å, 1 N at 2.35 Å and 1 O at 2.45 Å. A site of Si, which in the perfect crystal has 4 neighbours at a mean 1.61 Å, is empty, with 1 N at 1.31 Å, 1 O at 1.89 Å and 2 O at 2.12 to 2.17 Å from its middle. The host's other largest moves are O by 0.58 Å, O by 0.50 Å, O by 0.49 Å and O by 0.44 Å. The largest moments, in μB, are 1.68 on N and 0.10 on Si.", "nearest_atoms_Å": ["N 0.14 -0.90 -0.82", "Hf -0.10 0.92 0.65", "Si 0.97 -2.23 -1.73", "O -0.76 1.85 -0.87", "O -1.30 -0.28 1.53", "O 1.76 0.56 0.88", "O -0.85 2.56 2.31", "O 1.05 3.53 1.00", "O 2.78 0.73 3.24"]}, "Bader_charges_and_volumes_in_HSE06": "N -0.79 e and 19.9 Å³; Hf +2.74 e and 11.7 Å³", "elastic_dipole_eV": {"HSE06": [7.8, -3.3, 1.7, -6.4, 3.4, -4.6], "DD-r²SCAN": [8.6, -2.0, 3.0, -6.1, 3.5, -5.4], "r²SCAN": [8.4, -1.6, 3.0, -6.1, 3.4, -4.5]}, "relaxation_volume_Å3": {"HSE06": 10.6, "DD-r²SCAN": 14.2, "r²SCAN": 13.7}, "relaxation_volume_with_the_Fermi_level_at_the_conduction_band_Å3": {"HSE06": 27.4, "DD-r²SCAN": 34.9, "r²SCAN": 28.6}, "slopes_of_the_formation_energy": {"meV_per_%_of_biaxial_strain": {"(0 0 1)": {"HSE06": -43, "DD-r²SCAN": -61, "r²SCAN": -60}}, "meV_per_%_of_strain_under_uniaxial_stress": {"[1 0 0]": {"HSE06": -102, "DD-r²SCAN": -112, "r²SCAN": -105}, "[1 1 0]": {"HSE06": 73, "DD-r²SCAN": 83, "r²SCAN": 70}, "[0 1 0]": {"HSE06": -32, "DD-r²SCAN": -49, "r²SCAN": -41}}}}, {"charge": 0, "net_spin_μB": 1, "structure_in_HSE06": {"point_group_within_0.04_Å": "1", "in_words": "One N has 1 Si at 1.69 Å and 1 Hf at 2.02 Å, and lies 0.26 Å from a site of O, which in the perfect crystal has 2 neighbours at a mean 1.61 Å. One Hf has 3 O at 1.92 to 1.93 Å and 1 N at 2.02 Å, and lies 0.28 Å from a site of Si, which in the perfect crystal has 4 neighbours at a mean 1.61 Å. The host's other largest moves are O by 0.50 Å, O by 0.50 Å, O by 0.39 Å and O by 0.36 Å. The largest moments, in μB, are 0.77 on N.", "nearest_atoms_Å": ["N -0.04 -0.70 -0.75", "Hf -0.02 0.72 0.68", "Si 1.01 -1.92 -1.27", "O -0.67 2.31 -0.18", "O -1.23 0.02 2.00", "O 1.75 0.96 1.40", "O 2.75 1.26 3.79", "O -0.88 3.31 -2.57"]}, "Bader_charges_and_volumes_in_HSE06": "N -1.43 e and 21.0 Å³; Hf +2.67 e and 12.5 Å³", "elastic_dipole_eV": {"HSE06": [7.5, 3.4, 4.5, -0.7, 0.7, -4.7], "DD-r²SCAN": [8.1, 3.9, 5.1, -0.6, 0.9, -5.2], "r²SCAN": [8.0, 4.1, 5.2, -0.7, 1.0, -4.7]}, "relaxation_volume_Å3": {"HSE06": 25.9, "DD-r²SCAN": 25.7, "r²SCAN": 24.4}, "slopes_of_the_formation_energy": {"meV_per_%_of_biaxial_strain": {"(0 0 1)": {"HSE06": -101, "DD-r²SCAN": -112, "r²SCAN": -108}}, "meV_per_%_of_strain_under_uniaxial_stress": {"[1 0 0]": {"HSE06": -73, "DD-r²SCAN": -75, "r²SCAN": -70}, "[1 1 0]": {"HSE06": 8, "DD-r²SCAN": 20, "r²SCAN": 18}, "[0 1 0]": {"HSE06": -81, "DD-r²SCAN": -89, "r²SCAN": -83}}}}], "levels": [{"transition": "(+2/+1)", "notes": ["These charges' lowest forms are different centres, on unlike sites, along unlike axes or with their parts exchanged. So this level and its shifts hold only if the defect can move from one to the other."], "above_the_valence_band_eV": {"HSE06": 1.36, "DD-r²SCAN": 2.69, "r²SCAN": 0.47}, "growth_of_its_distance_from_the_valence_band_meV_per_GPa": {"HSE06": 109, "DD-r²SCAN": 101, "r²SCAN": 70}, "growth_of_its_distance_from_the_conduction_band_meV_per_GPa": {"HSE06": -4, "DD-r²SCAN": 28, "r²SCAN": 23}}, {"transition": "(+1/0)", "above_the_valence_band_eV": {"HSE06": 1.66, "DD-r²SCAN": 3.61, "r²SCAN": 0.88}, "growth_of_its_distance_from_the_valence_band_meV_per_GPa": {"HSE06": 95, "DD-r²SCAN": 71, "r²SCAN": 67}, "growth_of_its_distance_from_the_conduction_band_meV_per_GPa": {"HSE06": 10, "DD-r²SCAN": 58, "r²SCAN": 26}}], "agreement_of_the_methods": "Each of the defect's volumes and slopes has 3 methods. Of the 21 that aren't close to zero, they differ on the sign of 2 (the volume of the charge +2 and the shift of (+2/+1) from the conduction band), and their range is a median 26% of the largest size. They agree on the order of the charges' volumes.", "series_in_HSE06": {"hydrostatic_pressure": {"volume_change_%": [-1.5, 0.0, 1.5], "pressure_GPa": [0.52, 0.0, -0.45], "band_gap_eV": [7.754, 7.702, 7.649], "charge_+2": {"change_in_formation_energy_meV": [-16, 0, 34], "the_same_at_the_conduction_band_meV": [88, 0, -72], "mean_distance_from_Hf_to_its_2_nearest_O_Å": [1.892, 1.892, 1.89], "mean_distance_from_N_to_its_1_nearest_O_Å": [1.312, 1.313, 1.315]}, "charge_+1": {"change_in_formation_energy_meV": [36, 0, -23], "the_same_at_the_conduction_band_meV": [87, 0, -76], "mean_distance_from_N_to_its_1_nearest_Si_Å": [1.812, 1.815, 1.819], "mean_distance_from_Hf_to_its_3_nearest_O_Å": [1.904, 1.904, 1.904]}, "charge_0": {"change_in_formation_energy_meV": [80, 0, -75], "mean_distance_from_N_to_its_1_nearest_Si_Å": [1.692, 1.692, 1.693], "mean_distance_from_Hf_to_its_3_nearest_O_Å": [1.92, 1.921, 1.921]}, "(+2/+1)_between_different_centres_above_the_valence_band_eV": [1.411, 1.36, 1.302], "(+1/0)_above_the_valence_band_eV": [1.705, 1.661, 1.609]}, "biaxial_strain_on_(0 0 1)": {"strain_%": [-2.0, -1.0, 0.0, 1.0, 2.0], "stress_GPa": [-1.82, -0.88, 0.0, 0.78, 1.53], "volume_change_per_unit_strain": 1.85, "band_gap_eV": [7.834, 7.768, 7.702, 7.633, 7.55], "rise_of_the_valence_top_beyond_its_mean_slope_meV": [-1, -1, 0, 4, 21], "charge_+2": {"change_in_formation_energy_meV": [84, 38, 0, -19, 19], "the_same_at_the_conduction_band_meV": [348, 169, 0, -158, -286], "mean_distance_from_Hf_to_its_2_nearest_O_Å": [1.894, 1.893, 1.892, 1.889, 1.887], "mean_distance_from_N_to_its_1_nearest_O_Å": [1.311, 1.312, 1.313, 1.315, 1.317]}, "charge_+1": {"change_in_formation_energy_meV": [101, 47, 0, -33, -34], "the_same_at_the_conduction_band_meV": [233, 113, 0, -102, -186], "mean_distance_from_N_to_its_1_nearest_Si_Å": [1.808, 1.812, 1.815, 1.819, 1.821], "mean_distance_from_Hf_to_its_3_nearest_O_Å": [1.903, 1.904, 1.904, 1.904, 1.903]}, "charge_0": {"change_in_formation_energy_meV": [212, 104, 0, -99, -191], "mean_distance_from_N_to_its_1_nearest_Si_Å": [1.691, 1.692, 1.692, 1.693, 1.693], "mean_distance_from_Hf_to_its_3_nearest_O_Å": [1.918, 1.919, 1.921, 1.921, 1.922]}, "(+2/+1)_between_different_centres_above_the_valence_band_eV": [1.376, 1.369, 1.36, 1.346, 1.307], "(+1/0)_above_the_valence_band_eV": [1.771, 1.718, 1.661, 1.594, 1.504]}, "uniaxial_stress_along_[1 0 0]_unless_another_is_named": {"strain_%": [-1.0, 0.0, 1.0], "stress_GPa": [-0.8, 0.0, 0.8], "volume_change_per_unit_strain": 0.89, "band_gap_eV": [7.733, 7.702, 7.657], "rise_of_the_valence_top_beyond_its_mean_slope_meV": [0, 0, 13], "charge_+2": {"direction": ["[1 1 0]", null, "[1 0 0]"], "change_in_formation_energy_meV": [-76, 0, -68], "the_same_at_the_conduction_band_meV": [-15, 0, -158], "mean_distance_from_Hf_to_its_2_nearest_O_Å": [1.892, 1.892, 1.891], "mean_distance_from_N_to_its_1_nearest_O_Å": [1.313, 1.313, 1.314]}, "charge_+1": {"direction": ["[1 1 0]", null, "[1 0 0]"], "change_in_formation_energy_meV": [-72, 0, -89], "the_same_at_the_conduction_band_meV": [-42, 0, -134], "mean_distance_from_N_to_its_1_nearest_Si_Å": [1.814, 1.815, 1.815], "mean_distance_from_Hf_to_its_3_nearest_O_Å": [1.906, 1.904, 1.906]}, "charge_0": {"direction": ["[1 1 0]", null, "[0 1 0]"], "change_in_formation_energy_meV": [-9, 0, -83], "mean_distance_from_N_to_its_1_nearest_Si_Å": [1.692, 1.692, 1.692], "mean_distance_from_Hf_to_its_3_nearest_O_Å": [1.921, 1.921, 1.922]}, "(+2/+1)_between_different_centres_above_the_valence_band_eV": [1.364, 1.36, 1.339], "(+1/0)_above_the_valence_band_eV": [1.725, 1.661, 1.667]}}, "run_times": ["HSE06 relaxation and search for lower states of the perfect supercell, in the DFT code (144 atoms): 24 s on one H200.", "HSE06 relaxation and search for lower states, in the DFT code, 3 runs (144 atoms): 28 to 47 s each on one H100.", "HSE06 relaxations and searches for lower states under strain of the perfect supercell, in the DFT code, 2 runs (144 atoms): 36 to 37 s each on one H100.", "HSE06 relaxations and searches for lower states under strain of the perfect supercell, in the DFT code, 3 runs (144 atoms): 38 to 68 s each on one H200.", "HSE06 relaxations and searches for lower states under strain, in the DFT code, 3 runs (144 atoms): 158 to 212 s each on one H100.", "DD-r²SCAN relaxation and search for lower states of the perfect supercell, in the DFT code (144 atoms): 47 s on one H200.", "DD-r²SCAN relaxation and search for lower states, in the DFT code, 3 runs (144 atoms): 44 to 59 s each on one H100.", "r²SCAN relaxation and search for lower states of the perfect supercell, in the DFT code (144 atoms): 97 s on 8 vCPUs (AMD EPYC).", "r²SCAN relaxation and search for lower states, in the DFT code, 3 runs (144 atoms): 230 to 329 s each on 8 vCPUs (AMD EPYC 9755)."]}